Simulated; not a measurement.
{"formula": "K6CdF12", "space_group": "R-3", "property": "band gap", "method": {"name": "HSE06, without phonons or spin–orbit coupling", "program": "The DFT code, with its own PAW data", "known_error": "We have no test on such magnets, and in our tests on 44 magnetic insulators of 3d metals HSE06 missed the measured gap by 0.7 eV on average."}, "notes": ["The remaining notes are on the crystal's structure and ground state.", "r²SCAN can give a metal moments that are too large, or that the real one lacks, and can choose the wrong order."], "caution": "The crystal's structure or ground state is in some doubt; see the notes after the results.", "structure": {"cell": {"a": 11.088, "c": 10.296}, "sites": [["K", "18f", 0.0578, 0.4815, 0.3211], ["Cd", "3a", 0, 0, 0], ["F", "18f", 0.0406, 0.1818, 0.8911], ["F", "18f", 0.0695, 0.4925, 0.0542]], "relaxed_in": "r²SCAN", "starting_structure": "a guess, made by putting other elements into a known structure and scaling its cell"}, "values": {"band_gap_eV": 0.59, "gap_type": null, "least_direct_gap_eV": null, "sizes_of_the_largest_moments_within_atomic_spheres_μB": {"F": 0.49, "Cd": 0.21}}, "ground_state": {"method": "r²SCAN", "program": "dft", "energy_above_hull_meV_per_atom": 46, "band_gap_eV": 0.0, "magnetic_order": "ferromagnetic", "kind_of_order_is_decided_in_this_method": false}, "notes_on_the_results": {"notes": ["By itself the majority spin has a gap of 7.91 eV, and the minority spin one of 0.59.", "The band edges were sought over the whole zone, but the least direct gap wasn't.", "HSE06's state is the lowest that the DFT code found in a search among other orbitals, spin states and valences, in the ground state's cell and magnetic order.", "It lies 7.2 meV per atom below the state that HSE06 reaches without a search, which has no gap.", "Its orbitals appear to be complex ones, which carry currents even without spin–orbit coupling, since the DFT code gave up the symmetry between k and −k for them.", "Exact exchange can favour those in a structure that is held symmetric, whereas a distortion might favour real orbitals, with another gap.", "The search can miss a lower state, and doesn't try orders of the charges or orbitals that need a larger cell.", "The gap is from a k-mesh of 54 points, and changes by under 1% on one of 128.", "The structure was relaxed as a metal's, since r²SCAN leaves it no gap.", "The remaining notes are on the crystal's structure and ground state.", "The magnetic order is undecided, since the lowest states are too close to rank with confidence.", "The ground state's Fermi level lies less than 0.1 eV above a gap of about 0.5 eV, with 1 electron between them for every 19 atoms, and less than 0.1 eV below a gap of about 0.8 eV, with 1 hole between them for every 19 atoms. The crystal's carriers and moments are those of holes in its anions' p bands. A functional without exact exchange spreads such holes too far, and so can a hybrid on the same symmetric structure. A real crystal would probably trap them, on single anions or in bonds between two, and not be a magnetic metal."]}, "run_times": {"this_property": ["HSE06 single point (19 atoms, 54 k-points, spin-polarised): 1.7 min on 16 vCPUs (Intel Xeon).", "HSE06 search for a lower state of the electrons (19 atoms, 54 k-points, spin-polarised): 27 min on 16 vCPUs (Intel Xeon).", "HSE06 single point with a search for the band edges (19 atoms, 54 k-points, spin-polarised): 5.8 min on 16 vCPUs (Intel Xeon).", "HSE06 single point with a search for the band edges, on a denser k-mesh (19 atoms, 128 k-points, spin-polarised): 7.0 min on 16 vCPUs (Intel Xeon).", "Together these used 11 vCPU-hours."]}}